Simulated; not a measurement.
{"material": "P6₃/mmc LiO(11-20) on R3c LiTaO₃(11-20)", "family": "junctions of semiconductors and insulators", "design": {"substrate": "LiTaO3", "film": "LiO", "fit": 1}, "method": "One abrupt interface between two stoichiometric slabs in vacuum, at 0 K, with the film strained to the substrate. Indices are on the axes of each space group's standard setting. Each crystal was relaxed beforehand in r²SCAN+rVV10 in VASP. The learned potential PET-MAD ranked its faces and endings, and with D3 chose the arrangement, and but for magnetic metals and some other magnets set the film's thinning and inner displacements and each slab's far face, which DFT holds as they are. r²SCAN+rVV10 in our DFT code (PAW, 480 eV, dipole correction) relaxed up to 6 Å on each side of the interface, and the same atoms of each slab alone, for up to three pairs of endings. The values are those of the pair with the highest work of separation less the cost of its two cuts, which is the potential's less what the bare slabs gain in DFT. Band edges are those of the unstrained bulk crystals in HSE06, plus any spin–orbit shift from r²SCAN in VASP, lined up by the atoms' potentials in each slab's middle, and followed to the interface along any field there.", "check_against_measurements": {"summary": "The valence offsets were compared with published measurements on 103 pairs, whatever face was measured, and the conduction offsets on 40, many of them derived from measured gaps. They were 0.91 and 0.93 eV off (root mean square). Half of the valence offsets were within 0.38 eV, but 19 missed by over 1 eV, and the worst by 3.9 eV. Sorted afterwards, those with a face that is said to be made neutral by a partly filled plane, or with a warning of a field, did no better than predicting no change, and those with a gap of over 6 eV were about 1.2 eV off. The work and the dipole are unchecked. About a fifth of the library was added after this comparison: most of its magnets, ordered alloys and semimetals, every crystal of over 24 atoms, and those with Pr, Nd or a noble gas.", "properties": {"valence offset": {"bar": "missed, with a mean error in a change of 0.92 eV, against a bar of 0.35 and 1.76 for predicting no change", "least_change_taken_as_resolved": "0.95 eV"}, "conduction offset": {"bar": "missed, with a mean error in a change of 0.70 eV, against a bar of 0.35 and 1.42 for predicting no change", "least_change_taken_as_resolved": "0.95 eV"}}}, "known_limit": "Our DFT code often warns that a k-mesh, which is shifted off Γ, lacks the crystal's symmetry. For 107 bulk crystals with that warning, the HSE06 gaps were within 0.1 eV of VASP's. Its effect on the slabs is untested.", "warnings": ["Nothing tests how far the two crystals would react in time, or whether this interface could be grown. Other faces, endings or oxygen contents can give very different values."], "substrate": {"formula": "LiTaO3", "space_group": "R3c", "lattice_lengths_A": [5.113, 5.113, 13.757], "face": "(11-20)", "cells_in_the_ending": 1, "outer_planes_before_relaxing": "O₂, O at 0.3 Å, Li₂Ta₂ at 1.0 Å, O₂ at 1.8 Å", "on_the_relaxed_bare_face": "each element's outermost atom lies at a depth of 0.0 Å for O, 0.7 Å for Li and 0.9 Å for Ta", "hse06_gap_eV": 5.24, "r2scan_rvv10_gap_without_spin_orbit_coupling_eV": 4.32, "spin_orbit_coupling_included": true, "bare_ionisation_energy_eV": 8.36, "bare_electron_affinity_eV": 3.12}, "film": {"formula": "LiO", "space_group": "P6_3/mmc", "lattice_lengths_A": [3.1, 3.1, 7.562], "face": "(11-20)", "cells_in_the_ending": 1, "outer_planes_before_relaxing": "Li₄O₄, Li₄O₄ at 1.6 Å", "on_the_relaxed_bare_face": "each element's outermost atom lies at a depth of 0.0 Å for Li and 0.1 Å for O", "note": "The lattice lengths are the unstrained crystal's, and the bare levels the strained film's.", "hse06_gap_eV": 4.36, "r2scan_rvv10_gap_without_spin_orbit_coupling_eV": 2.72, "spin_orbit_coupling_included": false, "bare_ionisation_energy_eV": 5.99, "bare_electron_affinity_eV": 1.63}, "fit": "1 cell of LiO(11-20) on 1 of LiTaO₃(11-20), with [1-100] along [1-10-1], in 40.6 Å² and 168 atoms; the film is strained by +4.7% and −4.5% in the plane and −0.2% along its normal", "values": {"valence_offset_eV": 0.79, "conduction_offset_eV": -0.1, "work_of_separation_J_per_m2": 1.77, "shortest_distance_across_A": 1.74, "interface_dipole_eV": -1.58, "alignment": "between types I and II, as the two conduction edges are nearly level"}, "standard_errors": {"work_of_separation_J_per_m2": 0.01, "valence_offset_eV": 0.17, "conduction_offset_eV": 0.17, "interface_dipole_eV": 0.18, "shortest_distance_across_A": 0.01}, "definitions": {"valence_offset_eV": "The film's valence edge less the substrate's.", "conduction_offset_eV": "The film's conduction edge less the substrate's.", "work_of_separation_J_per_m2": "The energy to part the interface into two relaxed slabs, with the film still strained.", "shortest_distance_across_A": "The shortest distance between an atom of the substrate and one of the film.", "interface_dipole_eV": "How far joining raises the film's levels against the substrate's, from where a common vacuum level puts them.", "standard_errors": "Rough allowances for tied endings, a field in a slab, charge in r²SCAN's bands or a semimetal's gap on the k-mesh. They aren't statistical, and leave out the method's own error."}, "search": ["the learned potential PET-MAD, with D3's dispersion, relaxed 32 placings of 2 pairs of endings, and has a work of separation of 1.90 J/m² for this one", "LiTaO₃ ends, before relaxing and in one cell of its face, in O₂, O at 0.3 Å, Li₂Ta₂ at 1.0 Å, O₂ at 1.8 Å", "LiO ends, before relaxing and in one cell of its face, in Li₄O₄, Li₄O₄ at 1.6 Å"], "other_endings": ["in the same DFT with LiTaO₃ ending in O, O at 0.7 Å, O at 1.0 Å, Li₂Ta₂ at 1.6 Å (the cut goes through a plane of O₃, and leaves it partly filled, with O), which ranks 0.00 J/m² behind: valence offset +1.12 eV, conduction offset +0.24 eV, dipole −1.94 eV and work of separation 1.75 J/m², with a bare ionisation energy of 9.06 eV for LiTaO₃ and Li–O nearest across (its joined cell's furthest atom, of Li, moved 1.12 Å)", "another pair of endings ties with the first, in this ranking or in the potential's alone, so its values could have come first"], "bonding": "shortest distance across 1.74 Å (Li–O, the film's atom first); contacts within 1.17 times their covalent radii and 0.7 Å of both atoms' shortest: Li–O 12.3 per nm² at 1.74–2.07 Å, O–Li 4.9 per nm² at 2.11–2.20 Å, O–Ta 4.9 per nm² at 2.21–2.31 Å", "structure": {"cell_A": [[5.454, 0.0, 0.0], [0.66, 7.446, 0.0], [0.0, 0.0, 50.4]], "symbols": "O O O Li Li Ta Ta O O O O O O Li Li Ta Ta O O O O O O Li Li Ta Ta O O O O O O Li Li Ta Ta O O O O O O Li Li Ta Ta O O O O O O Li Li Ta Ta O O O O O O Li Li Ta Ta O O O O O O Li Li Ta Ta O O O Li Li Li Li O O O O Li Li Li Li O O O O Li Li Li Li O O O O Li Li Li Li O O O O Li Li Li Li O O O O Li Li Li Li O O O O Li Li Li Li O O O O Li Li Li Li O O O O Li Li Li Li O O O O Li Li Li Li O O O O Li Li Li Li O O O O", "substrate_atoms": 80, "positions_from_the_learned_potential_A": [[1.46, 1.0, 6.9], [3.68, 5.32, 7.01], [5.58, 3.39, 7.14], [2.63, 3.69, 7.61], [3.29, 7.17, 7.59], [5.25, 5.17, 7.92], [5.5, 1.57, 7.82], [5.44, 7.13, 7.97], [3.5, 2.04, 8.67], [1.66, 4.83, 8.85], [4.47, 4.71, 9.55], [0.75, 1.89, 9.51], [2.9, 7.15, 9.72], [0.18, 0.11, 10.53], [0.43, 3.65, 10.46], [2.66, 1.63, 10.3], [2.77, 5.36, 10.38], [2.5, 3.41, 11.01], [1.07, 5.75, 11.32], [4.1, 1.02, 11.36], [1.32, 1.06, 11.94], [3.78, 5.69, 12.03], [5.24, 3.43, 12.3], [3.09, 3.74, 12.95], [2.76, 0.02, 12.95], [5.59, 5.35, 12.95], [5.26, 1.63, 12.95], [5.57, 7.15, 13.6], [3.44, 1.98, 13.86], [1.66, 4.75, 13.94], [4.39, 4.75, 14.51], [0.72, 1.98, 14.6], [2.84, 7.15, 14.85], [0.03, 0.02, 15.51], [0.36, 3.74, 15.51], [2.53, 1.63, 15.51], [2.86, 5.35, 15.51], [2.51, 3.43, 16.16], [1.05, 5.71, 16.41], [4.06, 1.03, 16.5], [1.33, 1.03, 17.07], [3.77, 5.71, 17.15], [5.24, 3.43, 17.41], [3.09, 3.74, 18.06], [2.76, 0.02, 18.06], [5.59, 5.35, 18.06], [5.26, 1.63, 18.06], [5.57, 7.15, 18.72], [3.44, 1.98, 18.97], [1.66, 4.75, 19.06], [4.39, 4.75, 19.62], [0.72, 1.98, 19.71], [2.84, 7.15, 19.97], [0.03, 0.02, 20.62], [0.36, 3.74, 20.62], [2.53, 1.63, 20.62], [2.86, 5.35, 20.62], [2.51, 3.43, 21.27], [1.05, 5.68, 21.5], [4.04, 1.06, 21.62], [1.31, 1.12, 22.19], [3.8, 5.72, 22.29], [5.12, 3.43, 22.66], [2.99, 3.35, 23.06], [2.76, 0.13, 23.12], [5.57, 5.32, 23.13], [5.25, 1.57, 23.33], [5.68, 7.11, 23.74], [3.41, 1.8, 24.1], [1.8, 4.61, 23.95], [4.82, 5.07, 25.05], [0.66, 2.01, 24.97], [2.83, 7.11, 24.88], [5.73, 6.6, 26.37], [5.15, 3.43, 26.08], [2.48, 1.51, 25.82], [2.92, 5.27, 25.32], [3.14, 3.33, 26.11], [2.12, 5.63, 26.91], [3.83, 0.65, 26.73], [3.46, 6.91, 43.32], [3.12, 3.19, 43.23], [1.09, 4.9, 43.5], [5.16, 1.47, 43.49], [1.44, 2.13, 43.41], [4.81, 4.25, 43.4], [4.96, 5.77, 43.44], [1.3, 0.62, 43.44], [0.73, 6.91, 42.03], [0.39, 3.19, 41.9], [4.12, 5.07, 41.88], [2.13, 1.32, 41.89], [4.05, 2.09, 41.97], [2.2, 4.29, 41.97], [2.34, 5.8, 42.01], [3.92, 0.58, 42.01], [3.45, 6.91, 40.31], [3.12, 3.19, 40.35], [1.43, 5.06, 40.39], [4.81, 1.31, 40.39], [1.21, 2.09, 40.37], [5.03, 4.29, 40.36], [5.12, 5.81, 40.37], [1.12, 0.57, 40.37], [0.73, 6.91, 38.84], [0.39, 3.19, 38.84], [4.2, 5.05, 38.84], [2.04, 1.33, 38.84], [3.9, 2.08, 38.84], [2.34, 4.3, 38.84], [2.43, 5.81, 38.85], [3.81, 0.57, 38.85], [3.45, 6.91, 37.3], [3.12, 3.19, 37.3], [1.47, 5.05, 37.3], [4.77, 1.33, 37.3], [1.17, 2.08, 37.3], [5.07, 4.3, 37.3], [5.16, 5.81, 37.3], [1.09, 0.57, 37.3], [0.73, 6.91, 35.75], [0.39, 3.19, 35.75], [4.2, 5.05, 35.75], [2.04, 1.33, 35.75], [3.9, 2.08, 35.75], [2.34, 4.3, 35.75], [2.43, 5.81, 35.75], [3.81, 0.57, 35.75], [3.45, 6.91, 34.2], [3.12, 3.19, 34.2], [1.47, 5.05, 34.2], [4.77, 1.33, 34.2], [1.17, 2.08, 34.2], [5.07, 4.3, 34.2], [5.16, 5.81, 34.2], [1.09, 0.57, 34.2], [0.73, 6.91, 32.65], [0.39, 3.19, 32.65], [4.2, 5.05, 32.65], [2.04, 1.33, 32.65], [3.9, 2.08, 32.65], [2.34, 4.3, 32.65], [2.43, 5.81, 32.65], [3.81, 0.57, 32.65], [3.42, 6.93, 31.11], [3.1, 3.17, 31.1], [1.45, 5.04, 31.17], [4.8, 1.33, 31.11], [1.23, 2.1, 31.03], [5.08, 4.3, 31.14], [5.14, 5.82, 31.16], [1.11, 0.58, 31.03], [6.06, 6.8, 29.67], [0.32, 3.22, 29.64], [4.12, 5.07, 29.64], [2.14, 1.36, 29.38], [4.02, 2.1, 29.5], [2.33, 4.3, 29.62], [2.35, 5.82, 29.7], [3.88, 0.59, 29.59], [3.39, 6.79, 27.92], [3.23, 3.47, 28.01], [1.24, 5.0, 28.27], [4.95, 1.26, 27.99], [1.46, 2.11, 27.67], [5.02, 4.24, 28.11], [5.02, 5.75, 28.15], [1.25, 0.62, 27.58]], "relaxed_positions_A": [[1.46, 1.0, 6.9], [3.68, 5.32, 7.01], [5.58, 3.39, 7.14], [2.63, 3.69, 7.61], [3.29, 7.17, 7.59], [5.25, 5.17, 7.92], [5.5, 1.57, 7.82], [5.44, 7.13, 7.97], [3.5, 2.04, 8.67], [1.66, 4.83, 8.85], [4.47, 4.71, 9.55], [0.75, 1.89, 9.51], [2.9, 7.15, 9.72], [0.18, 0.11, 10.53], [0.43, 3.65, 10.46], [2.66, 1.63, 10.3], [2.77, 5.36, 10.38], [2.5, 3.41, 11.01], [1.07, 5.75, 11.32], [4.1, 1.02, 11.36], [1.32, 1.06, 11.94], [3.78, 5.69, 12.03], [5.24, 3.43, 12.3], [3.09, 3.74, 12.95], [2.76, 0.02, 12.95], [5.59, 5.35, 12.95], [5.26, 1.63, 12.95], [5.57, 7.15, 13.6], [3.44, 1.98, 13.86], [1.66, 4.75, 13.94], [4.39, 4.75, 14.51], [0.72, 1.98, 14.6], [2.84, 7.15, 14.85], [0.03, 0.02, 15.51], [0.36, 3.74, 15.51], [2.53, 1.63, 15.51], [2.86, 5.35, 15.51], [2.51, 3.43, 16.16], [1.05, 5.71, 16.41], [4.06, 1.03, 16.5], [1.33, 1.03, 17.07], [3.77, 5.71, 17.15], [5.24, 3.43, 17.41], [3.09, 3.74, 18.06], [2.76, 0.02, 18.06], [5.59, 5.35, 18.06], [5.26, 1.63, 18.06], [5.57, 7.15, 18.72], [3.44, 1.98, 18.97], [1.66, 4.75, 19.06], [4.39, 4.75, 19.62], [0.72, 1.98, 19.71], [2.84, 7.15, 19.97], [0.03, 0.02, 20.62], [0.36, 3.74, 20.62], [2.53, 1.63, 20.62], [2.86, 5.35, 20.62], [2.51, 3.43, 21.27], [1.06, 5.68, 21.51], [4.04, 1.06, 21.63], [1.31, 1.12, 22.2], [3.8, 5.72, 22.29], [5.12, 3.43, 22.66], [2.98, 3.35, 23.06], [2.76, 0.13, 23.12], [5.57, 5.31, 23.13], [5.25, 1.56, 23.33], [5.69, 7.11, 23.74], [3.41, 1.81, 24.1], [1.8, 4.61, 23.96], [4.82, 5.07, 25.06], [0.66, 2.02, 24.97], [2.83, 7.11, 24.88], [5.73, 6.61, 26.37], [5.16, 3.44, 26.08], [2.47, 1.51, 25.82], [2.92, 5.27, 25.33], [3.14, 3.33, 26.11], [2.12, 5.65, 26.91], [3.82, 0.65, 26.74], [3.46, 6.91, 43.35], [3.12, 3.19, 43.27], [1.09, 4.9, 43.53], [5.16, 1.47, 43.53], [1.44, 2.13, 43.45], [4.81, 4.25, 43.44], [4.96, 5.77, 43.47], [1.3, 0.61, 43.47], [0.73, 6.91, 42.07], [0.39, 3.19, 41.93], [4.12, 5.06, 41.92], [2.13, 1.32, 41.92], [4.05, 2.09, 42.01], [2.2, 4.29, 42.01], [2.34, 5.8, 42.04], [3.92, 0.58, 42.05], [3.45, 6.91, 40.34], [3.12, 3.19, 40.39], [1.43, 5.06, 40.43], [4.81, 1.31, 40.43], [1.21, 2.09, 40.4], [5.03, 4.29, 40.4], [5.13, 5.81, 40.4], [1.12, 0.57, 40.41], [0.73, 6.91, 38.88], [0.4, 3.19, 38.88], [4.2, 5.05, 38.88], [2.04, 1.33, 38.88], [3.9, 2.08, 38.88], [2.35, 4.29, 38.88], [2.43, 5.81, 38.88], [3.81, 0.57, 38.88], [3.45, 6.91, 37.33], [3.12, 3.19, 37.33], [1.47, 5.05, 37.33], [4.77, 1.33, 37.33], [1.17, 2.08, 37.33], [5.07, 4.29, 37.33], [5.16, 5.81, 37.33], [1.09, 0.57, 37.33], [0.73, 6.91, 35.78], [0.4, 3.19, 35.78], [4.2, 5.05, 35.78], [2.04, 1.33, 35.78], [3.9, 2.08, 35.78], [2.35, 4.29, 35.78], [2.43, 5.81, 35.78], [3.81, 0.57, 35.78], [3.45, 6.91, 34.24], [3.12, 3.19, 34.24], [1.47, 5.05, 34.24], [4.77, 1.33, 34.24], [1.17, 2.08, 34.23], [5.07, 4.29, 34.23], [5.16, 5.81, 34.24], [1.09, 0.57, 34.24], [0.73, 6.91, 32.69], [0.4, 3.19, 32.69], [4.2, 5.05, 32.69], [2.04, 1.33, 32.69], [3.9, 2.08, 32.69], [2.35, 4.29, 32.69], [2.43, 5.81, 32.69], [3.81, 0.57, 32.69], [3.43, 6.93, 31.12], [3.11, 3.17, 31.11], [1.45, 5.04, 31.19], [4.8, 1.33, 31.13], [1.23, 2.09, 31.05], [5.07, 4.3, 31.16], [5.13, 5.82, 31.18], [1.11, 0.58, 31.05], [6.06, 6.8, 29.68], [0.33, 3.22, 29.64], [4.12, 5.06, 29.65], [2.14, 1.36, 29.39], [4.02, 2.11, 29.52], [2.32, 4.29, 29.63], [2.35, 5.82, 29.71], [3.88, 0.59, 29.61], [3.39, 6.8, 27.92], [3.23, 3.45, 28.02], [1.24, 5.01, 28.27], [4.94, 1.27, 28.0], [1.43, 2.11, 27.68], [5.02, 4.24, 28.12], [5.01, 5.75, 28.15], [1.24, 0.63, 27.57]], "largest_force_eV_per_A": 0.057}, "run_times": ["structure search with the learned potential PET-MAD and D3 (168 atoms): 621 s on 16 vCPUs (AMD EPYC).", "r²SCAN+rVV10 potentials and edges of a bulk crystal in our DFT code, 2 runs (8 to 10 atoms): 4 to 17 s each on 16 vCPUs (AMD EPYC, Intel Xeon).", "HSE06 band edges of a bulk crystal in our DFT code, 2 runs (8 to 10 atoms): 3 to 10 s each on 16 vCPUs (AMD EPYC).", "r²SCAN+rVV10 relaxation of a slab in our DFT code, 5 runs (80 to 168 atoms): 37 to 261 s each on 16 vCPUs (AMD EPYC, Intel Xeon).", "r²SCAN+rVV10 single point of a slab in our DFT code, 5 runs (80 to 168 atoms): 35 to 120 s each on 16 vCPUs (AMD EPYC)."]}